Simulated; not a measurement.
{"formula": "FrCuCm2S4", "space_group": "Cmcm", "property": "effective masses", "method": {"name": "r²SCAN+rVV10 without spin–orbit coupling or phonons, as the bare bands' conductivity masses, averaged over each edge's carriers at 300 K", "program": "The DFT code and BoltzTraP2 26.3.1", "known_error": "We have no test on magnets or on f bands, whose masses depend strongly on the functional."}, "notes": ["A carrier's mass is the harmonic mean over directions.", "The distance to the next band is the least at one k-point, among the states within 0.1 eV of the edge.", "The moments are held in their order, which a real crystal may have lost at 300 K. Another order, even of nearly the same energy, can halve or double a heavy mass.", "In reality an actinide's 5f bands are much changed by spin–orbit coupling and by correlation, which are left out, so the figures for any edge that is made of them are only a rough guide.", "Coordinates of k are in the reciprocal axes of the conventional cell.", "The remaining notes are on the crystal's structure and ground state.", "Nearly all the compounds of Cm and Fr from which the hull is built are copies of like elements' compounds, so a missing competing phase is likelier than usual.", "The gap in r²SCAN+rVV10 is typically 20 to 30% too narrow, by our tests.", "r²SCAN+rVV10 can choose the wrong magnetic order, or give one to a crystal that really has none."], "values": {"electron_mass_mₑ": 0.74, "electron_masses_by_direction_mₑ": {"along a": 0.37, "along b": 1.2, "along c": 2.1}, "electron_density_of_states_mass_mₑ": 0.93, "effective_density_of_conduction_states_at_300_K_per_cm3": 2.2e+19, "conduction_bottom_at": "zone-boundary point k = (0, 1, 0)", "distance_to_the_next_conduction_band_of_its_spin_eV": 0.0, "hole_mass_mₑ": 2.3, "hole_masses_by_direction_mₑ": {"along a": 1.2, "along c": 3.4, "along b": 4.8}, "hole_density_of_states_mass_mₑ": 3.4, "effective_density_of_valence_states_at_300_K_per_cm3": 1.6e+20, "valence_top_at": "near k = (0, 1, 0.39)", "distance_to_the_next_valence_band_of_its_spin_eV": 0.0}, "structure": {"cell": {"a": 4.054, "b": 14.336, "c": 13.963}, "sites": [["Fr", "4c", 0, 0.1031, 0.25], ["Cu", "4c", 0, 0.8295, 0.25], ["Cm", "8f", 0, 0.3661, 0.0595], ["S", "4a", 0, 0, 0], ["S", "4c", 0, 0.4124, 0.25], ["S", "8f", 0, 0.2555, 0.6072]], "relaxed_in": "r²SCAN+rVV10", "starting_structure": "a guess, made by putting other elements into another crystal's structure, with its cell estimated from like compounds, by learned potentials and a fit to DFT's volumes"}, "ground_state": {"method": "r²SCAN+rVV10", "program": "dft", "energy_above_hull_meV_per_atom": 0, "magnetic_order": "antiferromagnetic"}, "run_times": {"this_property": ["r²SCAN+rVV10 single point with band energies, 5 runs (16 atoms, 96 k-points, spin-polarised): from 3.1 min (bands at 40 k-points) to 5.8 min (bands at 244 k-points) on 16 vCPUs, summing to 22 min.", "BoltzTraP2, band interpolation and Boltzmann transport (16 atoms, 14 bands, 374 irreducible k-points): 4 s on 4 vCPUs (AMD EPYC).", "Together these used 5.9 vCPU-hours."]}}